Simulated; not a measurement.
{"formula": "Y4RuAl", "space_group": "C2/c", "property": "Bader charges", "method": {"name": "r²SCAN, with Bader's analysis of the density", "program": "our DFT code", "known_error": "In our tests on over 100 crystals, our DFT code's and VASP's mean charges of an element differed by 0.01 e in the median, and by about 0.3 e at most, in perchlorates, where our DFT code's match a calculation with all the electrons."}, "notes": ["Sites are numbered by element in the order of the structure's list, and are given only where an element's atoms differ by 0.05 e or more.", "A Bader charge is not an oxidation state: in a salt it's usually smaller, and in an alloy it also counts how the atoms share the space.", "Our own script averages the atoms' charges, and gives any maximum of the density on a bond between two like atoms of a non-metal or metalloid to those atoms.", "Electrons between the atoms, as in an electride, count as an atom's unless the density has a maximum there."], "values": {"mean_charges_e": {"Y": 1.19, "Ru": -2.48, "Al": -2.27}, "charges_of_unlike_sites_e": {"Y1": 1.09, "Y2": 1.29}, "mean_basin_volumes_Å3": {"Y": 21.6, "Ru": 31.9, "Al": 43.1}}, "structure": {"cell": {"a": 8.573, "b": 12.676, "c": 6.21, "beta": 107.12}, "sites": [["Y", "8f", 0.1067, 0.1686, 0.0429], ["Y", "8f", 0.2095, 0.4214, 0.4048], ["Ru", "4e", 0, 0.0015, 0.25], ["Al", "4e", 0, 0.6249, 0.25]], "relaxed_in": "r²SCAN", "starting_structure": "a guess, made by putting other elements into a known structure and scaling its cell"}, "ground_state": {"method": "r²SCAN", "program": "our DFT code", "energy_above_hull_meV_per_atom": 53, "magnetic_order": "none"}, "run_times": {"this_property": ["Our DFT code, r²SCAN single point with Bader charges (12 atoms, 288 k-points): 16 s on 16 vCPUs (AMD EPYC)."]}}